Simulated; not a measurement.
{"property": "migration barrier, by several methods", "host": "GaAs", "host_structure": "zinc-blende", "defect": "interstitial Be", "charge": 2, "unpaired_electrons": 0, "definition": "The highest point of the lowest path that was found on which the guest can travel without end in at least one direction, counted from the defect's lowest form (a form is a relaxed local minimum), at a fixed charge and spin. As for diffusion in equilibrium, the path needn't pass through that form, though a guest that starts there has to get out of it first. The guest may take a host atom's site while that atom stays beside it (within 3.3 Å for the lowest form, unless the path has a lower one, and about 4.7 Å on the way, or 0.3 Å more in the larger cell). It leaves out the energy to form the defect, and any trapping at others. That path is r²SCAN's, for travel in all three dimensions. Only this charge was tried. It needn't be the stable one at a given Fermi level.", "in_every_method": "The structures are r²SCAN's, in fixed supercells on the host's r²SCAN lattice, and the other methods' values are at those. A method shares the doubts of those that it builds on. There is no zero-point, thermal or spin–orbit term, and the two functionals have no added dispersion term. The values are for supercells with no spin polarisation, and a state with opposite moments on two parts of the defect can be lower. A charged cell has a uniform background, and no correction, which would nearly cancel in a barrier.", "check_against_measurements": "The measured barriers were of guests and vacancies, mostly in silicon, all under 2.1 eV, and none of a halogen. RPA+ and CCSD(T) came no nearer than r²SCAN. The search can miss a lower form or path, which no later method would mend, and a measured barrier can include trapping or be along a harder direction.", "methods": [{"method": "r²SCAN", "program": "dft", "how": "Plane-wave PAW DFT, on the host's r²SCAN lattice, with the supercell fixed and all atoms free. Forms were relaxed from many starts and joined by climbing-image elastic bands, in r²SCAN at 420 eV, in 64 sites with 2×2×2 k-points. The search then went on from its low forms and hops in 216 sites with one mean-value k-point. In all it took 40 relaxations and 12 bands in r²SCAN. r²SCAN's barrier is from single points on the deciding structures, at 520 eV with 2×2×2 k-points. Those runs were made earlier, and aren't among the times below.", "known_error": "It missed 20 measured barriers in covalent semiconductors by 0.11 eV on average (at worst 0.75 too low).", "barrier_eV": 0.73}, {"method": "HSE06", "program": "dft", "how": "r²SCAN's value, plus the change from r²SCAN to HSE06 in self-consistent single points, in 64 sites at 520 eV with 2×2×2 k-points.", "known_error": "It missed 20 measured barriers in covalent semiconductors by 0.14 eV on average (at worst 0.76 too low).", "barrier_eV": 0.74}, {"method": "RPA+ on r²SCAN's orbitals", "program": "dft", "how": "r²SCAN's value, plus the change from r²SCAN to exact exchange with random-phase correlation and a local short-range correction, evaluated once on r²SCAN's orbitals. That is for the whole cell of 64 sites at 500 eV, without the cores' correlation, at the one k-point (½, ½, 0).", "known_error": "It missed 19 measured barriers in covalent semiconductors by 0.11 eV on average (at worst 0.78 too low). Another k-point moved its change by up to 0.24 eV in a test with a small gap, and by 0.03 or less in four others.", "barrier_eV": 0.76, "each_run_with_its_scf": ["30.5 minutes on 32 vCPUs, with 25 GiB", "32.6 minutes on 32 vCPUs, with 25 GiB"]}, {"method": "RPA+ on HSE06's orbitals", "program": "dft", "how": "HSE06's value, plus the change from HSE06 to exact exchange with random-phase correlation and a local short-range correction, evaluated once on HSE06's orbitals. That is for the whole cell of 64 sites at 500 eV, without the cores' correlation, at the one k-point (½, ½, 0).", "known_error": "It missed 20 measured barriers in covalent semiconductors by 0.11 eV on average (at worst 0.77 too low). Other k-points moved its change by up to 0.05 eV in five hops in Si and Ge.", "barrier_eV": 0.76, "each_run_with_its_scf": ["42.1 minutes on 32 vCPUs, with 32 GiB", "44.1 minutes on 32 vCPUs, with 32 GiB"]}, {"method": "CCSD(T) embedded in RPA+", "program": "dft", "how": "The value in RPA+ on HSE06's orbitals, plus the change when coupled cluster with singles, doubles and perturbative triples replaces it for 82 electrons on and around 1 Be, 1 Ga and 4 As, in the same cell and at the same k-point. It keeps about 8 to 11 virtual natural orbitals for each occupied one, with an MP2 correction for more. The rest of the crystal stays in RPA+.", "known_error": "It missed 20 measured barriers in covalent semiconductors by 0.11 eV on average (at worst 0.73 too low). A larger region or more virtual orbitals moved it by up to 0.03 eV in five simple closed-shell hops.", "doubts": ["Some of these results are doubtful; see the notes after them."], "barrier_eV": 0.75, "each_run_with_its_scf_and_rpa": ["138.4 minutes on 60 vCPUs, with 53 GiB", "74.1 minutes on 60 vCPUs, with 53 GiB"], "notes_on_the_results": {"doubts": ["The region's orbitals weren't clearly set apart from the rest in both structures, so the two regions may not be alike."]}}], "warnings_in_those_runs": {"correlation_precision": "With these settings, the correlated method runs partly below double precision."}, "structures": {"about": "r²SCAN's places in the smaller cell, in Å, of the atoms near the change, at the minimum and then at the saddle, where like atoms are paired by nearness. The saddle needn't lie beside the minimum, so the arrows needn't show a single hop, and an atom's periodic image may be nearer to the guest than the place that is shown. A star marks CCSD(T)'s region.", "unit_cell_ang": [[5.667, 0.0, 0.0], [0.0, 5.667, 0.0], [0.0, 0.0, 5.667]], "supercell_ang": [[0.0, -11.334, 0.0], [-11.334, 0.0, 0.0], [0.0, 0.0, -11.334]], "atoms": ["Be* 0.00 0.00 0.00 → -0.98 0.97 1.61", "Ga* 0.00 -0.01 2.90 → 0.23 -0.24 3.08", "As* -1.39 -1.41 1.38 → -1.37 -1.37 1.43", "As* 1.40 1.38 1.38 → 1.36 1.36 1.43", "As* -1.40 1.38 -1.41 → -1.43 1.41 -1.44", "As* 1.39 -1.41 -1.41 → 1.42 -1.43 -1.47", "As -1.43 1.42 4.25 → -1.38 1.37 4.14", "Ga 0.00 2.90 -0.01 → -0.04 2.89 -0.06", "Ga -2.92 -0.01 -0.01 → -2.91 0.02 -0.06", "Ga 2.92 -0.02 -0.01 → 2.81 -0.04 -0.05", "Ga -2.84 2.83 2.83 → -2.88 2.86 2.77", "Ga 0.00 -0.01 -2.93 → 0.00 -0.02 -2.86", "Ga 0.00 -2.93 -0.01 → 0.03 -2.83 -0.05"]}, "run_times": ["r²SCAN single point, in the DFT code, 2 runs (65 atoms): 31 to 39 s each on 16 vCPUs (AMD EPYC).", "HSE06 single point, in the DFT code, 2 runs (65 atoms): 183 to 198 s each on 16 vCPUs (AMD EPYC).", "RPA+ single point on r²SCAN's orbitals, in the DFT code, 2 runs (65 atoms): 1,832 to 1,959 s each on 32 vCPUs (AMD EPYC).", "RPA+ single point on HSE06's orbitals, in the DFT code, 2 runs (65 atoms): 2,526 to 2,647 s each on 32 vCPUs (AMD EPYC).", "CCSD(T) within RPA+ single point on HSE06's orbitals, in the DFT code, 2 runs (65 atoms): 4,445 to 8,308 s each on 60 vCPUs (AMD EPYC, Intel Xeon)."]}